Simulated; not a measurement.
{"material": "Pm-3m RuAl(110) on P2₁/c Ba₂TiO₄(10-1)", "family": "metals on semiconductors and insulators", "design": {"substrate": "Ba2TiO4", "film": "RuAl", "fit": 1}, "method": "One abrupt interface between two stoichiometric slabs in vacuum, at 0 K, with the film strained to the substrate. Indices are on the axes of each space group's standard setting. Each crystal was relaxed beforehand in r²SCAN+rVV10 in VASP. The learned potential PET-MAD ranked its faces and endings, and with D3 chose the arrangement, and but for magnetic metals and some other magnets set the film's thinning and inner displacements and each slab's far face, which DFT holds as they are. r²SCAN+rVV10 in our DFT code (PAW, 480 eV, dipole correction) relaxed up to 6 Å on each side of the interface, and the same atoms of each slab alone, for up to three pairs of endings. The values are those of the pair with the highest work of separation less the cost of its two cuts, which is the potential's less what the bare slabs gain in DFT. Band edges are those of the unstrained bulk crystals in HSE06, plus any spin–orbit shift from r²SCAN in VASP, lined up by the atoms' potentials in each slab's middle, and followed to the interface along any field there.", "check_against_measurements": {"summary": "The barriers were compared with published measurements on 249 pairs, whatever face was measured and with a pair's two barriers related by its measured gap, and were 0.45 eV off for electrons and 0.53 for holes (root mean square), with the largest misses on wide gaps. Their differences between two substrates under one metal beat predicting none, though for electrons only narrowly without the gaps of over 5 eV, but those between two metals on one substrate didn't: they were 0.44 eV off against 0.38, though 70% of those measured at 0.2 eV or more had the right sign. The works were compared with those of 62 pairs, mostly from liquid drops on ceramics or glass and then raised by 28% (the median by which the solid metals' calculated surface energies exceed their liquids' measured surface tensions), and were 0.76 J/m² too high on average, most of all on nitrides, SiC and diamond, and their differences were worse than predicting none (1.04 against 0.54 J/m²). The dipole is unchecked. Where two metals' barriers were calculated to differ by 0.65 eV or more, the measured difference was typically a third of that, so a ranking of metals is the calculation's, and may not hold in real contacts. The 25 electron barriers that were calculated at 0.6 eV or less, with 1.5 eV or more for holes, were 0.5 eV too low on average. About a fifth of the library was added after this comparison: most of its magnets, ordered alloys and semimetals, every crystal of over 24 atoms, and those with Pr, Nd or a noble gas. Eleven electron barriers with those metals, seven of them Cr's, were then 0.77 eV off, or 0.43 without Cr on BN, which was 2.2 eV too low. Three more were stopped unfinished.", "properties": {"electron barrier": {"bar": "missed, with an error in a change of substrate of 0.63 eV, against a bar of 0.40 and 1.31 for predicting no change", "least_change_taken_as_resolved": "0.65 eV"}, "hole barrier": {"bar": "missed, with an error in a change of substrate of 0.80 eV, against a bar of 0.40 and 1.71 for predicting no change", "least_change_taken_as_resolved": "0.8 eV"}}, "failed": {"a barrier's change between two metals on one substrate": "an error of 0.44 eV, against a bar of 0.40 and 0.38 for predicting no change", "work of separation": "an error in a change of 1.04 J/m², against a bar of 0.45 and 0.54 for predicting no change"}}, "warnings": ["Only those faces of Ba₂TiO₄ that have small cells were tried, so it may have one of lower energy.", "Nothing tests whether the two crystals would react, or whether this interface could be grown. Other faces, endings or oxygen contents can give very different values."], "caution": "Some of these results are doubtful; see the notes after them.", "substrate": {"formula": "Ba2TiO4", "space_group": "P2_1/c", "lattice_lengths_A": [6.095, 7.654, 11.82], "face": "(10-1)", "cells_in_the_ending": 1, "outer_planes_before_relaxing": "O₂, O₂ at 1.2 Å, Ba₄Ti₂ at 1.5 Å, O₂ at 1.8 Å", "hse06_gap_eV": 5.76, "r2scan_rvv10_gap_without_spin_orbit_coupling_eV": 4.77, "spin_orbit_coupling_included": true, "bare_ionisation_energy_eV": 6.06, "bare_electron_affinity_eV": 0.29}, "film": {"formula": "RuAl", "space_group": "Pm-3m", "lattice_lengths_A": [2.979, 2.979, 2.979], "face": "(110)", "cells_in_the_ending": 1, "outer_planes_before_relaxing": "RuAl, RuAl at 2.1 Å", "note": "The lattice lengths are the unstrained crystal's, and the bare levels the strained film's.", "bare_work_function_eV": 4.79}, "fit": "6 cells of RuAl(110) on 1 of Ba₂TiO₄(10-1), with [1-12] along [010], in 80.3 Å² and 156 atoms; the film is strained by +4.9% and +1.7% in the plane and −2.3% along its normal", "values": {"electron_barrier_eV": 2.31, "hole_barrier_eV": 3.45, "work_of_separation_J_per_m2": 1.43, "shortest_distance_across_A": 1.81, "interface_dipole_eV": 2.18}, "standard_errors": {}, "definitions": {"electron_barrier_eV": "The substrate's conduction edge less the Fermi level.", "hole_barrier_eV": "The Fermi level less the substrate's valence edge.", "work_of_separation_J_per_m2": "The energy to part the interface into two relaxed slabs, with the film still strained.", "shortest_distance_across_A": "The shortest distance between an atom of the substrate and one of the film.", "interface_dipole_eV": "How far joining raises the film's levels against the substrate's, from where a common vacuum level puts them."}, "search": ["the learned potential PET-MAD, with D3's dispersion, relaxed 32 placings, and has a work of separation of 1.45 J/m² for this one", "Ba₂TiO₄ ends, before relaxing and in one cell of its face, in O₂, O₂ at 1.2 Å, Ba₄Ti₂ at 1.5 Å, O₂ at 1.8 Å", "RuAl ends, before relaxing and in one cell of its face, in RuAl, RuAl at 2.1 Å"], "other_endings": [], "bonding": "shortest distance across 1.81 Å (Al–O, the film's atom first); contacts within 1.17 times their covalent radii and 0.7 Å of both atoms' shortest: Al–O 2.5 per nm² at 1.81–1.83 Å, Ru–O 5.0 per nm² at 2.23–2.41 Å, Ru–Ba 5.0 per nm² at 3.05–3.17 Å, Al–Ba 5.0 per nm² at 3.51–3.76 Å", "structure": {"cell_A": [[7.654, 0.0, 0.0], [0.0, 10.497, 0.0], [0.0, 0.0, 43.2]], "symbols": "O O O O Ba Ba Ti Ti Ba Ba O O O O O O O O Ba Ba Ti Ti Ba Ba O O O O O O O O Ba Ba Ti Ti Ba Ba O O O O O O O O Ba Ba Ti Ti Ba Ba O O O O O O O O Ba Ba Ti Ti Ba Ba O O O O O O O O Ba Ba Ti Ti Ba Ba O O O O Ru Al Ru Al Ru Al Ru Al Ru Al Ru Al Ru Al Ru Al Ru Al Ru Al Ru Al Ru Al Ru Al Ru Al Ru Al Ru Al Ru Al Ru Al Ru Al Ru Al Ru Al Ru Al Ru Al Ru Al Ru Al Ru Al Ru Al Ru Al Ru Al Ru Al Ru Al Ru Al Ru Al Ru Al Ru Al Ru Al", "substrate_atoms": 84, "positions_from_the_learned_potential_A": [[0.94, 0.41, 6.84], [4.83, 2.4, 6.96], [5.27, 5.27, 7.97], [3.7, 9.78, 7.57], [3.8, 7.31, 8.26], [6.05, 0.28, 7.79], [5.72, 3.52, 8.05], [1.97, 10.09, 8.06], [2.19, 2.6, 7.32], [0.02, 6.22, 8.49], [7.55, 3.46, 8.0], [1.31, 8.5, 8.63], [1.93, 0.83, 9.43], [5.3, 2.92, 9.71], [2.4, 5.77, 9.69], [5.89, 7.61, 9.75], [6.22, 10.44, 10.6], [7.56, 5.06, 10.91], [0.02, 2.29, 10.89], [4.98, 5.15, 11.06], [5.53, 8.81, 11.07], [1.67, 5.25, 11.25], [1.2, 8.9, 11.26], [3.81, 1.31, 11.27], [3.76, 8.92, 11.27], [2.44, 3.67, 11.7], [2.03, 6.48, 12.55], [6.31, 8.31, 12.65], [1.34, 0.73, 12.69], [5.62, 2.57, 12.78], [5.21, 5.36, 13.72], [3.91, 0.06, 13.98], [3.83, 7.77, 14.04], [6.45, 0.15, 14.09], [5.97, 3.74, 14.13], [2.14, 0.24, 14.25], [2.62, 3.82, 14.29], [0.0, 6.7, 14.33], [0.08, 3.91, 14.4], [1.38, 9.12, 14.65], [1.79, 1.41, 15.59], [5.17, 3.25, 15.69], [2.49, 6.16, 15.73], [5.86, 8.0, 15.83], [6.27, 0.29, 16.77], [7.57, 5.49, 17.02], [7.65, 2.7, 17.09], [5.03, 5.58, 17.13], [5.51, 9.17, 17.17], [1.69, 5.67, 17.29], [1.21, 9.25, 17.33], [3.82, 1.64, 17.38], [3.74, 9.34, 17.44], [2.44, 4.05, 17.7], [2.03, 6.84, 18.64], [6.31, 8.68, 18.74], [1.34, 1.09, 18.77], [5.62, 2.93, 18.87], [5.18, 5.65, 19.89], [3.93, 0.53, 19.98], [3.84, 8.12, 20.16], [6.47, 0.5, 20.14], [6.03, 4.06, 20.2], [2.17, 0.57, 20.29], [2.64, 4.15, 20.35], [0.02, 7.01, 20.37], [0.15, 4.25, 20.23], [1.44, 9.41, 20.55], [1.75, 1.63, 21.72], [5.37, 3.45, 21.81], [2.48, 6.46, 22.0], [5.95, 8.22, 21.95], [6.39, 0.37, 22.88], [7.57, 5.52, 22.89], [7.64, 2.86, 23.24], [5.03, 5.88, 23.17], [5.4, 9.37, 23.21], [1.55, 5.88, 23.46], [1.24, 9.52, 23.2], [3.92, 1.9, 23.25], [3.75, 9.77, 22.76], [2.39, 4.25, 23.77], [1.41, 7.42, 24.59], [5.4, 8.21, 24.78], [6.04, 4.55, 36.36], [6.04, 7.18, 36.33], [4.77, 6.3, 34.32], [7.32, 5.43, 34.35], [6.04, 4.55, 32.3], [6.04, 7.17, 32.28], [4.77, 6.31, 30.22], [7.35, 5.44, 30.26], [6.07, 4.56, 28.25], [6.1, 7.2, 28.19], [4.96, 6.32, 26.17], [7.39, 5.35, 26.23], [6.04, 9.8, 36.36], [6.04, 1.93, 36.33], [4.77, 1.05, 34.32], [7.32, 0.18, 34.35], [6.04, 9.8, 32.3], [6.04, 1.93, 32.28], [4.76, 1.05, 30.26], [7.29, 0.16, 30.27], [6.01, 9.79, 28.2], [6.03, 1.93, 28.25], [4.73, 1.17, 26.22], [7.27, 0.19, 26.26], [0.94, 6.3, 36.36], [0.94, 8.93, 36.33], [7.32, 8.05, 34.32], [2.22, 7.17, 34.35], [0.94, 6.3, 32.3], [0.94, 8.92, 32.28], [7.32, 8.04, 30.24], [2.23, 7.18, 30.23], [1.0, 6.28, 28.17], [0.89, 8.88, 28.17], [7.3, 8.05, 26.07], [2.25, 7.06, 26.16], [0.94, 1.05, 36.36], [0.94, 3.68, 36.33], [7.32, 2.8, 34.32], [2.22, 1.93, 34.35], [0.94, 1.05, 32.3], [0.94, 3.68, 32.28], [7.33, 2.81, 30.25], [2.22, 1.93, 30.27], [0.91, 1.06, 28.27], [0.98, 3.69, 28.17], [7.27, 2.76, 26.22], [2.15, 1.9, 26.29], [3.49, 8.05, 36.36], [3.49, 0.18, 36.33], [2.22, 9.8, 34.32], [4.77, 8.92, 34.35], [3.49, 8.05, 32.3], [3.49, 0.18, 32.28], [2.2, 9.79, 30.24], [4.75, 8.91, 30.24], [3.48, 8.05, 28.13], [3.47, 0.19, 28.23], [2.14, 9.89, 26.24], [4.66, 9.1, 26.2], [3.49, 2.8, 36.36], [3.49, 5.43, 36.33], [2.22, 4.55, 34.32], [4.77, 3.68, 34.35], [3.49, 2.8, 32.3], [3.49, 5.43, 32.28], [2.23, 4.56, 30.24], [4.77, 3.68, 30.27], [3.48, 2.83, 28.24], [3.51, 5.42, 28.12], [2.3, 4.41, 25.91], [4.82, 3.76, 26.26]], "relaxed_positions_A": [[0.94, 0.41, 6.84], [4.83, 2.4, 6.96], [5.27, 5.27, 7.97], [3.7, 9.78, 7.57], [3.8, 7.31, 8.26], [6.05, 0.28, 7.79], [5.72, 3.52, 8.05], [1.97, 10.09, 8.06], [2.19, 2.6, 7.32], [0.02, 6.22, 8.49], [7.55, 3.46, 8.0], [1.31, 8.5, 8.63], [1.93, 0.83, 9.43], [5.3, 2.92, 9.71], [2.4, 5.77, 9.69], [5.89, 7.61, 9.75], [6.22, 10.44, 10.6], [7.56, 5.06, 10.91], [0.02, 2.29, 10.89], [4.98, 5.15, 11.06], [5.53, 8.81, 11.07], [1.67, 5.25, 11.25], [1.2, 8.9, 11.26], [3.81, 1.31, 11.27], [3.76, 8.92, 11.27], [2.44, 3.67, 11.7], [2.03, 6.48, 12.55], [6.31, 8.31, 12.65], [1.34, 0.73, 12.69], [5.62, 2.57, 12.78], [5.21, 5.36, 13.72], [3.91, 0.06, 13.98], [3.83, 7.77, 14.04], [6.45, 0.15, 14.09], [5.97, 3.74, 14.13], [2.14, 0.24, 14.25], [2.62, 3.82, 14.29], [0.0, 6.7, 14.33], [0.08, 3.91, 14.4], [1.38, 9.12, 14.65], [1.79, 1.41, 15.59], [5.17, 3.25, 15.69], [2.49, 6.16, 15.73], [5.86, 8.0, 15.83], [6.27, 0.29, 16.77], [7.57, 5.49, 17.02], [7.65, 2.7, 17.09], [5.03, 5.58, 17.13], [5.51, 9.17, 17.17], [1.69, 5.67, 17.29], [1.21, 9.25, 17.33], [3.82, 1.64, 17.38], [3.74, 9.34, 17.44], [2.44, 4.05, 17.7], [2.03, 6.84, 18.64], [6.31, 8.68, 18.74], [1.34, 1.09, 18.77], [5.62, 2.93, 18.87], [5.18, 5.67, 19.87], [3.93, 0.55, 19.94], [3.84, 8.14, 20.18], [6.47, 0.49, 20.15], [6.01, 4.07, 20.2], [2.17, 0.57, 20.28], [2.62, 4.21, 20.39], [0.02, 7.01, 20.38], [0.13, 4.26, 20.28], [1.42, 9.42, 20.51], [1.74, 1.65, 21.7], [5.34, 3.5, 21.81], [2.45, 6.55, 22.02], [5.94, 8.24, 21.94], [6.36, 0.39, 22.85], [7.58, 5.63, 22.92], [7.65, 2.92, 23.19], [5.02, 5.92, 23.18], [5.37, 9.39, 23.19], [1.56, 5.95, 23.51], [1.21, 9.54, 23.16], [3.9, 1.91, 23.23], [3.72, 9.77, 22.66], [2.36, 4.28, 23.68], [1.5, 7.53, 24.68], [5.34, 8.22, 24.76], [6.06, 4.52, 36.39], [6.06, 7.14, 36.37], [4.79, 6.27, 34.35], [7.34, 5.39, 34.39], [6.06, 4.52, 32.34], [6.06, 7.14, 32.32], [4.77, 6.27, 30.25], [7.36, 5.41, 30.28], [6.09, 4.52, 28.27], [6.13, 7.15, 28.25], [5.01, 6.35, 26.2], [7.44, 5.28, 26.25], [6.06, 9.77, 36.39], [6.06, 1.9, 36.37], [4.79, 1.02, 34.35], [7.34, 0.14, 34.39], [6.06, 9.77, 32.34], [6.06, 1.89, 32.32], [4.77, 1.01, 30.27], [7.31, 0.13, 30.29], [6.02, 9.74, 28.21], [6.04, 1.89, 28.26], [4.76, 1.17, 26.19], [7.23, 0.16, 26.27], [0.96, 6.27, 36.39], [0.96, 8.89, 36.37], [7.34, 8.02, 34.35], [2.23, 7.14, 34.39], [0.96, 6.27, 32.34], [0.96, 8.89, 32.32], [7.34, 8.02, 30.29], [2.24, 7.14, 30.25], [1.01, 6.25, 28.19], [0.91, 8.85, 28.2], [7.32, 7.96, 26.09], [2.33, 6.96, 26.19], [0.96, 1.02, 36.39], [0.96, 3.65, 36.37], [7.34, 2.77, 34.35], [2.23, 1.89, 34.39], [0.96, 1.02, 32.34], [0.96, 3.64, 32.32], [7.35, 2.78, 30.26], [2.24, 1.9, 30.29], [0.92, 1.02, 28.28], [1.01, 3.65, 28.18], [7.29, 2.72, 26.21], [2.16, 1.83, 26.28], [3.51, 8.02, 36.39], [3.51, 0.15, 36.37], [2.23, 9.77, 34.35], [4.78, 8.89, 34.39], [3.51, 8.02, 32.34], [3.51, 0.14, 32.32], [2.23, 9.76, 30.26], [4.77, 8.88, 30.26], [3.5, 8.01, 28.14], [3.47, 0.16, 28.2], [2.06, 9.83, 26.19], [4.65, 9.12, 26.19], [3.51, 2.77, 36.39], [3.51, 5.39, 36.37], [2.23, 4.52, 34.35], [4.78, 3.64, 34.39], [3.51, 2.77, 32.34], [3.51, 5.39, 32.32], [2.24, 4.53, 30.26], [4.78, 3.65, 30.28], [3.5, 2.78, 28.25], [3.53, 5.37, 28.14], [2.3, 4.37, 25.9], [4.85, 3.78, 26.26]], "largest_force_eV_per_A": 0.061}, "notes_on_the_results": {"known_limit": "An outer plane is only partly filled on Ba₂TiO₄(10-1) (which keeps O₂ of a plane of O₄). Such a face's bare levels may be far from a real surface's, and so may the line-up where the crystals hardly bond. Against measurements of liquid metals on crystals with a gap, this method's works of separation did worse than predicting no change. They are those of ideal, clean faces, and can be many times the measured ones, above all on diamond, SiC and nitrides.", "warnings": ["The joined cell has rearranged, moving an atom of O in Ba₂TiO₄ by 1.3 Å, and another search could end elsewhere.", "Alone, the slab of Ba₂TiO₄ has rearranged, moving an atom of Ba by 1.3 Å. Its bare levels are that slab's, and the work is measured against it."]}, "run_times": ["structure search with the learned potential PET-MAD and D3 (156 atoms): 217 s on 16 vCPUs (Intel Xeon).", "r²SCAN+rVV10 potentials and edges of a bulk crystal in our DFT code (28 atoms): 15 s on 16 vCPUs (AMD EPYC).", "HSE06 band edges of a bulk crystal in our DFT code (28 atoms): 9 s on 60 vCPUs (AMD EPYC).", "r²SCAN+rVV10 relaxation of a slab in our DFT code, 3 runs (72 to 156 atoms): 47 to 489 s each on 16 vCPUs (AMD EPYC, Intel Xeon).", "r²SCAN+rVV10 single point of a slab in our DFT code, 3 runs (72 to 156 atoms): 39 to 434 s each on 16 vCPUs (Intel Xeon)."]}